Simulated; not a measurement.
{"step": "CH3N* → CH2N* + H*", "face": "tetragonal WSi₂(112)", "method": "r²SCAN+rVV10 single points in two plane-wave PAW programs, our DFT code and VASP 6.6.1 (at 600 eV, mostly on its GW or hard potentials, with real-space projectors and from a rough start in RPBE), on a saddle and the minima on its two sides, as rev-vdW-DF2 made them from a learned potential's path. They share the slab of 84 atoms, the k-mesh and the smearing. Both values are without spin, so that they can be compared. rev-vdW-DF2 found no moment at the saddle, though r²SCAN may have a lower, magnetic state. The minima needn't be the lowest states of the reactants and products, and a star marks what is adsorbed. This tests the programs, and says nothing of the functional's own error.", "bonded": {"before": "N to 2 Si", "top": "H to 1 Si; N to 2 Si", "after": "H to 1 Si; N to 2 Si"}, "top_above_the_minimum_before_it_eV": {"our DFT code": 1.331, "VASP": 1.326, "difference": "0.005 eV, 0.4% of their mean size"}, "top_above_the_minimum_after_it_eV": {"our DFT code": 0.656, "VASP": 0.653, "difference": "0.003 eV, 0.5% of their mean size"}, "run_times": ["r²SCAN+rVV10 single point on a slab in our DFT code, with a search for lower electronic states, 3 runs (89 atoms): 120 to 377 s each on 16 vCPUs (AMD EPYC, Intel Xeon)."]}